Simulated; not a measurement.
{"subject": "Segregation of C to the Σ5 (210)[001] symmetric tilt boundary of Ag (fcc)", "series": ["Guests at the Σ5 (210)[001] symmetric tilt boundary of Ag (fcc), in which the guest changes", "C at the grain boundaries of Ag (fcc), in which the boundary changes", "C at the Σ5 (210)[001] symmetric tilt boundary of fcc metals, in which the host changes"], "method": "Plane-wave PAW r²SCAN, at a cutoff of 420 eV, with no spin–orbit coupling, zero-point energy or entropy. The periodic cell has 116 sites and one guest for every 0.75 nm² of the boundary, 8.2 Å from its images. Its size is fixed, and its second boundary, whose atoms are held, is 13.6 Å away. The learned potential PET-MAD proposed forms at the boundary from 82 starts. r²SCAN relaxed 7 of those forms, mostly the likeliest to be lowest. The perfect crystal, in a cell of 108 sites, was searched likewise. The starts had the guest both on sites and in holes, and an atom that it replaces goes to the perfect crystal. The boundary has more symmetry than the whole cell, so some of the forms that were relaxed may be near copies. Only the lowest of any that match is listed. A guest beside a vacancy wasn't tried, and a large one may lie lower there. Relaxations ran to 0.015 eV/Å, looser than the program's default, on 5 k-points with a Gaussian smearing of 0.25 eV. Each energy is a single point on 27 k-points, at a smearing of 0.15 eV, with a search for lower electronic states, extrapolated to no smearing. In those the program solves a few k-points and interpolates to the rest, which isn't its default, and the search's trials take a coarser mesh. The other cells' meshes are about as dense. The other methods are such single points on r²SCAN's lowest structures, scaled to their own volume of Ag: PBEsol (390 eV, lengths × 0.9869) and RPBE (390 eV, lengths × 1.0255). Neighbours are an element's atoms up to 1.25 times as far as its nearest. A segregation energy is a form's energy less that of the guest's lowest form in the perfect crystal, so a negative one means that the boundary binds it. Whether the guest would dissolve or precipitate isn't tested.", "known_errors": "In our tests on 14 cases in metals, twice the area moved the lowest segregation energy by 0.04 eV on average (6% of the mean size, and at most 0.20 eV), and the change in the work of separation by 0.05 eV on average (5% of the mean size, and at most 0.39 eV). Harder searches on other potentials found a form over 0.05 eV lower, in the bulk or at the boundary, in none of 40 random cases, and on the faces in 1 of 40.", "lab_check": "This sort missed its lab check, of segregation energies in metals. Differences between guests' enthalpies in one metal were off by 0.43 eV, or 139% of their measured size. The median of three of our higher-energy boundaries stood for a polycrystal. Ours is the lowest site's energy at 0 K, while a measurement is made hot, and averages over many sites.", "clean_boundary": {"method": "r²SCAN", "crystal": "fcc", "sigma": 5, "disorientation_deg": 36.87, "energy_J_m2": 0.581, "excess_volume_A": 0.32, "work_of_separation_J_m2": 1.65, "roomiest_hole_radius_A": 2.2, "roomiest_hole_radius_in_the_bulk_A": 2.05, "repeat_in_coincidence_cells": 4, "found_by": "A search of 2,314 trials on interatomic potentials, ranked by the learned PET-MAD, varied the grains' slide, the boundary's number of atoms and its repeat, at the crystal's composition. r²SCAN relaxed the lowest candidates, and this is the lowest of those that ended soundly, or the simplest that ties with it. Another form lies within 3% of its energy."}, "in_the_perfect_crystal": [{"form": "interstitial", "r²SCAN": {"nearest_site_of_the_clean_cell_A": 2.05, "guest_to_neighbours_A": {"Ag": [2.17, 2.17, 2.17, 2.17, 2.18, 2.18]}, "guest_Voronoi_volume_A3": 10.3, "largest_move_of_the_host_A": 0.12, "guest_Bader_charge_e": -0.75}}, {"form": "off its site, with one Ag site left empty 1.9 Å away", "r²SCAN": {"site_without_the_guest": {"neighbours": "12 Ag at a mean 2.90 Å", "Voronoi_volume_A3": 17.3}, "guest_off_that_site_A": 1.93, "guest_to_neighbours_A": {"Ag": [2.14, 2.14, 2.14, 2.14, 2.23]}, "guest_Voronoi_volume_A3": 14.0, "largest_move_of_the_host_A": 0.1, "guest_Bader_charge_e": -0.68, "above_the_lowest_eV": 0.81}}], "at_the_boundary": [{"form": "interstitial, 0.9 Å from the plane", "r²SCAN": {"nearest_site_of_the_clean_cell_A": 2.03, "guest_to_neighbours_A": {"Ag": [2.23, 2.25, 2.26, 2.26, 2.28, 2.29]}, "guest_Voronoi_volume_A3": 11.7, "largest_move_of_the_host_A": 0.31, "guest_Bader_charge_e": -0.75, "segregation_energy_eV": -0.34}}, {"form": "interstitial, 2.1 Å from the plane", "r²SCAN": {"nearest_site_of_the_clean_cell_A": 1.81, "guest_to_neighbours_A": {"Ag": [2.19, 2.24, 2.31, 2.32, 2.44, 2.44, 2.46]}, "guest_Voronoi_volume_A3": 11.7, "largest_move_of_the_host_A": 0.37, "guest_Bader_charge_e": -0.76, "segregation_energy_eV": -0.32}}, {"form": "interstitial, 0.9 Å from the plane", "r²SCAN": {"nearest_site_of_the_clean_cell_A": 1.98, "guest_to_neighbours_A": {"Ag": [2.22, 2.26, 2.31, 2.33, 2.33, 2.34]}, "guest_Voronoi_volume_A3": 12.1, "largest_move_of_the_host_A": 0.26, "guest_Bader_charge_e": -0.74, "segregation_energy_eV": -0.32}}, {"form": "interstitial, 1.2 Å from the plane", "r²SCAN": {"nearest_site_of_the_clean_cell_A": 2.06, "guest_to_neighbours_A": {"Ag": [2.22, 2.25, 2.27, 2.28, 2.36, 2.37]}, "guest_Voronoi_volume_A3": 12.1, "largest_move_of_the_host_A": 0.21, "guest_Bader_charge_e": -0.74, "segregation_energy_eV": -0.3}}, {"form": "interstitial, 0.6 Å from the plane", "r²SCAN": {"nearest_site_of_the_clean_cell_A": 1.97, "guest_to_neighbours_A": {"Ag": [2.19, 2.22, 2.24, 2.25, 2.33, 2.36]}, "guest_Voronoi_volume_A3": 11.9, "largest_move_of_the_host_A": 0.21, "guest_Bader_charge_e": -0.72, "segregation_energy_eV": -0.17}}], "lowest_form": {"segregation_energy_eV": {"r²SCAN": -0.34, "PBEsol": -0.44, "RPBE": -0.2}, "agreement": "The methods agree on the sign. In r²SCAN, PBEsol and RPBE the boundary binds the guest. They span 0.24 eV, or 55% of the largest."}, "cohesion": {"method": "The cell is parted at the weakest cut that was found for the clean boundary (others may be as weak) by 13 Å of vacuum, with a dipole correction, and relaxed. The change in the work of separation is the guest's energy on the faces less that in its lowest form at the boundary (Rice and Wang's measure), so a positive one strengthens it and a negative one embrittles it. This is ideal brittle parting, with no plasticity, and it matters only as far as the guest gathers there. r²SCAN relaxed 4 of the potential's forms on the faces.", "lab_check": "This sort passed its lab check, of the sign of a guest's effect on cohesion in metals. Most of those measurements are loose, and the size of the change is unchecked.", "with_the_guest_in_its_lowest_form_on_or_just_under_either_face": {"form": "added, 0.4 Å beneath the outermost plane of a face, though open to the vacuum", "r²SCAN": {"guest_to_neighbours_A": {"Ag": [2.12, 2.15, 2.15, 2.16, 2.36]}, "largest_move_of_the_host_A": 0.19, "guest_Bader_charge_e": -0.7, "change_in_work_function_eV": 0.15, "segregation_energy_eV": -0.34}, "change_in_work_of_separation_eV_per_guest": {"r²SCAN": 0.0, "PBEsol": 0.0, "RPBE": -0.04}, "at_this_coverage": {"r²SCAN": {"J_m2": 0.0, "percent_of_the_clean_work": 0.0}}, "agreement": "In r²SCAN, PBEsol and RPBE the value is within 0.05 eV of zero."}, "with_the_guest_left_where_that_cut_finds_it": "the same form"}, "structure": {"about": "The lowest form at the boundary, relaxed in r²SCAN, in Å, from the guest outwards. The boundary is normal to z.", "cell": [[8.21, 0.0, 0.0], [0.0, 9.179, 0.0], [0.0, 0.0, 27.25]], "atoms": "C 0.00 0.00 0.00; Ag 0.83 -1.96 0.68; Ag -2.23 0.06 -0.30; Ag -0.06 0.16 2.25; Ag 0.05 1.85 -1.31; Ag 2.20 0.54 0.17; Ag 0.05 -0.94 -2.09; Ag -1.89 -1.98 1.47; Ag 0.61 2.76 1.38; Ag -1.99 2.74 0.34; Ag -2.10 -2.68 -1.30; Ag -2.04 0.92 -3.10; Ag 2.06 0.91 -3.11; Ag 2.09 -2.87 -1.53; Ag -2.02 1.93 3.14; Ag 3.73 -1.92 0.45; Ag 0.08 -2.80 3.25; Ag 2.12 1.71 3.38; Ag -0.06 -4.40 -0.35; Ag -3.96 0.06 2.25; Ag 2.10 -0.99 4.00; Ag -1.98 -0.91 4.11; Ag 4.04 -0.87 -2.18; Ag 2.02 3.64 -2.18; Ag 4.09 1.91 -1.33; Ag 3.69 2.68 1.41; Ag -2.01 3.73 -2.27; Ag -0.03 -3.64 -3.18; Ag -2.04 -1.80 -4.05; Ag 0.02 2.76 -4.05; Ag 0.01 -0.01 -4.91; Ag 2.06 -1.81 -4.12; Ag 2.17 -4.14 1.82; Ag 0.01 0.90 5.02; Ag 0.11 3.65 4.04; Ag -1.99 -4.57 2.26; Ag -4.03 -2.73 3.16; Ag -4.06 -4.52 -0.41; Ag 0.07 -1.85 5.94; Ag -4.06 -3.66 -3.20; Ag -4.10 2.76 -4.05; Ag -4.09 0.01 -4.95; Ag -2.04 1.83 -5.85; Ag 2.07 1.83 -5.86; Ag -4.01 0.90 5.03; Ag 0.01 -2.74 -5.93; Ag -2.01 -3.69 4.99; Ag 2.13 -3.70 4.95; Ag 4.10 3.69 4.03; Ag -2.01 2.76 5.92; Ag 2.11 2.76 5.98; Ag 2.06 -4.58 -4.97; Ag -2.03 -4.58 -5.01; Ag 2.09 0.00 6.81; Ag -2.00 -0.01 6.87; Ag -2.04 -0.91 -6.82; Ag 2.07 -0.90 -6.84; Ag -4.07 -1.85 5.90; Ag -4.08 -2.73 -5.93; Ag 0.02 0.91 -7.66; Ag 0.02 3.67 -6.83; Ag 0.04 1.84 7.77; Ag 0.05 4.57 6.80; Ag -2.02 -2.77 7.73; Ag 2.11 -2.77 7.73; Ag -4.09 3.68 -6.77; Ag 0.05 -0.92 8.69; Ag -4.08 0.90 -7.72; Ag 2.06 -3.66 -7.73; Ag -2.02 -3.66 -7.75; Ag 0.02 -1.80 -8.70; Ag -4.05 1.84 7.78; Ag -4.06 4.58 6.83; Ag -2.08 2.76 -8.59; Ag 2.12 2.75 -8.60; Ag -4.07 -0.92 8.64; Ag -2.01 3.67 8.69; Ag 2.10 3.68 8.71; Ag -4.08 -1.82 -8.67; Ag -1.98 -0.01 -9.61; Ag 2.02 -0.01 -9.63; Ag 2.08 0.92 9.58; Ag -2.00 0.92 9.60; Ag 0.04 -3.69 9.53; Ag 0.02 1.97 -10.25; Ag 0.03 -4.52 -9.63; Ag -2.06 -1.84 10.46; Ag 2.14 -1.84 10.47; Ag 0.04 2.78 10.56; Ag -2.00 -2.75 -10.47; Ag 2.05 -2.75 -10.46; Ag -4.06 -3.70 9.59; Ag -4.09 4.57 -9.52; Ag -4.08 1.75 -10.49; Ag 0.04 0.06 11.49; Ag -4.07 2.76 10.53; Ag 0.02 -1.42 -11.92; Ag -4.08 -0.02 11.38; Ag -2.11 3.57 -11.39; Ag 2.17 3.56 -11.40; Ag -4.07 -0.94 -11.40; Ag -1.49 0.97 -12.25; Ag 1.53 0.97 -12.26; Ag 0.03 -2.62 12.11; Ag -1.96 4.57 11.49; Ag 2.03 4.58 11.49; Ag -1.99 1.83 12.33; Ag 2.06 1.84 12.33; Ag -4.08 -3.57 -12.13; Ag -4.07 -2.84 12.36; Ag -2.11 -1.02 13.26; Ag 2.17 -1.03 13.26; Ag 1.53 -3.62 -13.12; Ag -1.49 -3.62 -13.14; Ag 0.02 3.17 -13.47; Ag -4.08 1.02 -13.25; Ag -4.07 3.65 13.27"}, "run_times": ["relaxations with the learned potential PET-MAD, which propose the guest's sites, 4 runs (108 to 116 atoms): 85 to 421 s each on 16 vCPUs (AMD EPYC, Intel Xeon).", "r²SCAN relaxation, 14 runs (108 to 117 atoms): 100 to 721 s each on 8 vCPUs (AMD EPYC, AMD EPYC 9755, Intel Xeon).", "r²SCAN single point, with a search for lower electronic states, in the DFT code, 4 runs (108 to 116 atoms): 31 to 41 s each on one H200.", "r²SCAN single point, with a search for lower electronic states, in the DFT code, 9 runs (108 to 117 atoms): 349 to 3,663 s each on 16 vCPUs (AMD EPYC, Intel Xeon, Intel Xeon 6975P-C).", "PBEsol stresses of the perfect crystal, for its lattice, in the DFT code (1 atoms): 7 s on 16 vCPUs (AMD EPYC).", "PBEsol single point, with a search for lower electronic states, in the DFT code, 6 runs (108 to 117 atoms): 98 to 773 s each on 16 vCPUs (AMD EPYC, Intel Xeon).", "RPBE stresses of the perfect crystal, for its lattice, in the DFT code (1 atoms): 5 s on 16 vCPUs (AMD EPYC).", "RPBE single point, with a search for lower electronic states, in the DFT code, 6 runs (108 to 117 atoms): 115 to 1,197 s each on 16 vCPUs (AMD EPYC, Intel Xeon).", "r²SCAN relaxation, 6 runs (115 to 117 atoms): 114 to 316 s each on 16 vCPUs (AMD EPYC, Intel Xeon)."]}